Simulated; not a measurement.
{"subject": "a clean grain boundary", "material": "TiSi2 (C54)", "boundary": "(121) twin boundary", "method": "Plane-wave PAW DFT in our DFT code, at 0 K, without vibrations or spin–orbit coupling. The cell is a periodic bicrystal of 216 atoms, with two equivalent boundaries about 13 Å apart. r²SCAN relaxed its atoms (to 0.01 eV/Å, from a shaken start in place of the program's test for saddles) and its third vector, with the other two held at r²SCAN's bulk lattice. The boundary's energy is the bicrystal's excess over the perfect crystal, on the same k-points in the plane. The work of separation is the energy to part one boundary into two faces in the same repeat, so it has no plastic work and no larger reconstruction. The faces are as the cut leaves them, and may keep part of the boundary. r²SCAN relaxed the faces on a coarser mesh, and their energy is on the bicrystal's. The values in PBEsol and RPBE are single points on r²SCAN's structures, scaled evenly to each method's own bulk volume. The bicrystal's mesh has 30 k-points, a Gaussian smearing of 0.15 eV is extrapolated to none, and the smooth cutoff's middle is 450 eV in r²SCAN, 450 eV in PBEsol and 450 eV in RPBE. The search for lower electronic states was on for these energies.", "search": "Potentials only proposed the structures. 2,688 trials, many with annealing, varied the grains' slide and the boundary's number of atoms, in repeats of up to 2 coincidence cells, at the crystal's own composition. Most ran on the learned potential NEP89, and the learned potential PET-MAD ranked the best. The first two searches, which were independent, did not end on the same energy. r²SCAN relaxed 7 candidates, and this is the lowest that ended soundly, or the simplest within 0.003 J/m² plus 0.7% of it. The cut is the weakest that the potential found among 150 flat and wavy ones, with the two weakest compared in r²SCAN.", "lab_check": "Our energies of conducting compounds' boundaries have no lab check, as we found no usable measurement.", "our_tests": "These are of samples from all our crystals. Of 62 boundaries searched again, about three times as long and from other seeds, 4 fell by 3 to 5% in energy and no other by over 1%. In 30, grains 1.7 times as thick changed the energy by 1.3% on average (at most 6.5%), and the excess volume by 0.03 Å (10% of its mean). Relaxing 13 again, with no symmetry and the program's own tolerances and test for saddles, left 12 within 0.5%, while one grain of the other transformed. On six, VASP's r²SCAN was within 3% of our DFT code's in the work of separation, and in the energy within 4%, or 0.003 J/m² for a twin of 0.02.", "doubts": ["Its work of separation is an upper bound, as a larger repeat or a further search may find a weaker cut."], "geometry": {"relation": "The upper grain is the lower one turned by 180° about the boundary's normal.", "disorientation_deg": 89, "lower_grain's_directions": {"x": "[10-1]"}, "r²SCAN_lattice_constants_A": [4.779, 8.228, 8.521], "space_group": "Fddd", "in_series": ["twins by 180° about the boundary's normal"]}, "boundary_energy_J_m2": {"r²SCAN": 1.201, "PBEsol": 1.298, "RPBE": 1.129}, "work_of_separation_J_m2": {"r²SCAN": 2.51, "PBEsol": 2.89, "RPBE": 2.1}, "agreement": "The methods agree on the sign of the boundary's energy, and span 14% of r²SCAN's value. The methods agree on the sign of the work of separation, and span 31% of r²SCAN's value.", "r²SCAN_form": {"about": "A bond joins unlike atoms within 3.47 Å, so any between like atoms go uncounted. An atom is disturbed if its nearest shells, of twelve or more atoms, lie, as a root mean square, over a tenth of the shortest bond from their places in either grain. A hole's radius is the distance from its middle to the nearest nucleus. Counts are for one boundary.", "excess_volume_A3_per_A2": 0.22, "repeat_in_coincidence_cells": 2, "repeat's_area_A2": 114.4, "the_boundary's_plane_is": "no mirror or glide plane", "disturbed_atoms_per_nm2": 44.6, "net_bonds_missing_per_nm2": 8.7, "bonds_cut_in_separation_per_nm2": 26.2, "shortest_distances_A": {"bicrystal": {"Si–Si": 2.34, "Si–Ti": 2.43, "Ti–Ti": 2.94}, "bulk": {"Si–Si": 2.52, "Si–Ti": 2.55, "Ti–Ti": 3.19}}, "roomiest_hole's_radius_A": {"bicrystal": 2.17, "bulk": 1.74}}, "r²SCAN_sites": {"about": "The 12 most disturbed of the boundary's unlike sites, and then the bulk's.", "columns": ["element", "height_over_the_boundary_A", "in_each_repeat", "bonds", "shortest_bond_A", "mean_bond_A", "voronoi_volume_A3", "bader_charge_e"], "rows": [["Ti", 0.82, 1, 8, 2.56, 2.74, 16.5, 1.24], ["Si", 0.56, 1, 5, 2.58, 2.74, 14.4, -0.6], ["Si", 0.02, 1, 4, 2.43, 2.6, 14.4, -0.63], ["Si", -0.33, 1, 5, 2.44, 2.53, 13.5, -0.92], ["Si", -0.43, 1, 5, 2.52, 2.57, 12.9, -0.84], ["Si", -0.3, 1, 5, 2.49, 2.56, 12.9, -0.83], ["Ti", -0.35, 1, 10, 2.53, 2.69, 14.6, 1.26], ["Si", -0.85, 1, 4, 2.56, 2.69, 14.9, -0.55], ["Ti", -0.29, 1, 11, 2.52, 2.74, 15.0, 1.28], ["Si", 1.0, 1, 4, 2.54, 2.76, 14.8, -0.53], ["Si", -1.63, 1, 4, 2.47, 2.57, 13.9, -0.62], ["Si", -0.12, 1, 4, 2.53, 2.77, 15.7, -0.42], ["Ti", "bulk", null, 10, 2.55, 2.67, 14.0, 1.25], ["Si", "bulk", null, 5, 2.55, 2.67, 13.9, -0.62]]}, "r²SCAN_other_forms": [{"repeat_in_coincidence_cells": 1, "boundary_energy_J_m2": 1.236, "excess_volume_A3_per_A2": 0.22}, {"repeat_in_coincidence_cells": 2, "boundary_energy_J_m2": 1.247, "excess_volume_A3_per_A2": 0.2}], "r²SCAN_structure": {"about": "The relaxed bicrystal, in Cartesian Å. One boundary lies at z = 13.40, and the other at about 0.", "cell": [[9.77, 0.0, 0.0], [-4.675, 11.713, 0.0], [0.0, 0.0, 26.798]], "atoms": ["Si 4.64 2.55 0.02", "Si -2.27 8.62 0.16", "Si 2.78 7.01 0.56", "Ti 4.84 5.30 0.82", "Si -1.07 6.23 0.84", "Si 6.91 3.42 0.85", "Si 2.58 3.31 1.00", "Ti 8.43 0.88 1.23", "Ti 3.56 0.77 1.28", "Ti -0.11 3.78 1.28", "Si 0.22 10.07 1.74", "Si 5.99 1.22 1.75", "Si 5.06 10.03 1.76", "Si 1.15 1.31 1.83", "Si 6.16 7.47 2.01", "Si -2.29 10.45 2.15", "Si 2.61 10.49 2.16", "Si 1.24 7.64 2.32", "Ti -1.19 8.08 2.65", "Ti 2.44 5.18 2.71", "Ti 7.32 5.16 2.72", "Ti 3.75 8.05 2.72", "Si 3.61 2.74 3.22", "Si 0.01 5.67 3.23", "Si 8.46 2.74 3.24", "Si 4.87 5.71 3.36", "Si 1.15 3.17 3.67", "Si 9.64 0.21 3.68", "Si 4.75 0.23 3.69", "Si 6.06 3.17 3.71", "Ti -3.62 9.51 4.14", "Ti 7.20 0.73 4.14", "Ti 1.28 9.54 4.16", "Ti 2.31 0.73 4.16", "Si -2.45 7.12 4.67", "Si -1.18 10.02 4.69", "Si 3.72 10.02 4.70", "Si 2.44 7.11 4.70", "Si 4.89 7.54 5.12", "Si -0.01 7.55 5.12", "Si 3.59 4.58 5.12", "Si -1.28 4.61 5.14", "Ti 6.05 5.13 5.63", "Ti 4.76 2.18 5.63", "Ti 1.15 5.12 5.63", "Ti -0.13 2.19 5.64", "Si 2.31 2.69 6.14", "Si 7.20 2.69 6.15", "Si 1.26 11.47 6.15", "Si -3.64 11.49 6.16", "Si 2.42 8.99 6.58", "Si 3.49 0.19 6.58", "Si -2.46 9.00 6.59", "Si 8.36 0.20 6.60", "Ti -1.29 6.57 7.08", "Ti 3.60 6.57 7.10", "Ti 4.87 9.50 7.11", "Ti -0.02 9.49 7.11", "Si 6.05 7.08 7.59", "Si 1.15 7.08 7.59", "Si 4.79 4.14 7.60", "Si -0.10 4.14 7.62", "Si 2.34 4.56 8.02", "Si 1.05 1.66 8.04", "Si 5.95 1.62 8.04", "Si 7.23 4.60 8.05", "Ti 3.52 2.16 8.55", "Ti 2.42 10.94 8.58", "Ti -2.46 10.95 8.59", "Ti 8.37 2.17 8.61", "Si 3.56 8.54 9.05", "Si -1.32 8.53 9.07", "Si 4.86 11.47 9.08", "Si -0.02 11.42 9.10", "Si 4.78 6.03 9.46", "Si -0.15 5.99 9.48", "Si 6.00 8.95 9.49", "Si 1.11 8.92 9.50", "Ti 2.32 6.52 9.95", "Ti 5.98 3.56 9.97", "Ti 1.13 3.65 10.08", "Ti -2.57 6.56 10.12", "Si 3.58 4.13 10.46", "Si 2.25 1.18 10.50", "Si 7.15 1.13 10.59", "Si -1.34 4.13 10.65", "Si 4.71 1.62 10.95", "Si -0.22 1.67 11.01", "Si 3.56 10.36 11.01", "Si -1.31 10.36 11.09", "Ti -3.71 10.97 11.39", "Ti 4.66 7.85 11.42", "Ti -0.31 7.87 11.47", "Ti 1.13 10.82 11.50", "Si 5.78 5.40 11.77", "Si 0.93 5.62 11.84", "Si 2.21 8.35 11.87", "Si -2.80 8.62 12.11", "Si 2.45 2.98 12.32", "Si -1.58 5.75 12.55", "Si 6.08 1.18 12.96", "Ti 3.61 0.61 13.05", "Ti 0.03 3.57 13.05", "Si 4.77 9.76 13.07", "Si 1.19 1.17 13.10", "Ti 4.81 3.50 13.11", "Ti 8.51 0.58 13.12", "Si 4.05 6.16 13.28", "Si 0.45 9.16 13.42", "Si 7.37 3.09 13.56", "Si 2.31 4.71 13.96", "Ti 0.26 6.41 14.22", "Si 6.17 5.49 14.24", "Si -1.82 8.29 14.25", "Si 2.51 8.40 14.40", "Ti -3.33 10.83 14.63", "Ti 1.54 10.94 14.68", "Ti 5.21 7.93 14.68", "Si 4.88 1.64 15.14", "Si -0.90 10.50 15.15", "Si 0.03 1.69 15.16", "Si 3.95 10.41 15.23", "Si -1.07 4.24 15.41", "Si 7.38 1.26 15.55", "Si 2.48 1.23 15.56", "Si 3.85 4.07 15.72", "Ti 6.29 3.63 16.05", "Ti 2.66 6.53 16.11", "Ti -2.23 6.55 16.12", "Ti 1.35 3.66 16.12", "Si 1.49 8.97 16.62", "Si 5.08 6.05 16.63", "Si -3.37 8.97 16.64", "Si 0.22 6.00 16.76", "Si 3.95 8.55 17.07", "Si -4.54 11.50 17.07", "Si 0.35 11.48 17.09", "Si -0.97 8.55 17.11", "Ti 8.71 2.20 17.54", "Ti -2.10 10.99 17.54", "Ti 3.81 2.17 17.56", "Ti 2.78 10.99 17.56", "Si 7.54 4.59 18.07", "Si 6.27 1.69 18.09", "Si 1.38 1.69 18.10", "Si 2.65 4.60 18.10", "Si 0.21 4.17 18.51", "Si 5.10 4.16 18.52", "Si 1.51 7.13 18.52", "Si 6.38 7.10 18.54", "Ti -0.95 6.58 19.03", "Ti 0.34 9.54 19.03", "Ti 3.94 6.59 19.03", "Ti 5.23 9.52 19.04", "Si 2.78 9.03 19.54", "Si -2.11 9.02 19.54", "Si 3.83 0.24 19.55", "Si 8.73 0.22 19.56", "Si 2.67 2.72 19.98", "Si 1.61 11.52 19.98", "Si 7.55 2.71 19.99", "Si -3.27 11.51 19.99", "Ti 6.38 5.15 20.48", "Ti 1.49 5.14 20.50", "Ti 0.23 2.21 20.50", "Ti 5.11 2.23 20.50", "Si -0.96 4.63 20.99", "Si 3.95 4.64 20.99", "Si 0.31 7.57 21.00", "Si 5.20 7.58 21.01", "Si 2.75 7.15 21.42", "Si 4.05 10.05 21.44", "Si -0.85 10.10 21.44", "Si -2.13 7.12 21.45", "Ti 1.57 9.55 21.95", "Ti 2.68 0.77 21.98", "Ti 7.56 0.76 21.99", "Ti -3.28 9.54 22.01", "Si 1.53 3.18 22.45", "Si 6.42 3.19 22.47", "Si 0.24 0.24 22.48", "Si 5.11 0.29 22.50", "Si 0.32 5.68 22.86", "Si 5.24 5.72 22.88", "Si -0.90 2.76 22.89", "Si 3.99 2.79 22.90", "Ti 2.77 5.19 23.35", "Ti -0.89 8.16 23.37", "Ti 3.96 8.06 23.48", "Ti 7.67 5.15 23.51", "Si 1.51 7.58 23.86", "Si 2.85 10.53 23.90", "Si -2.05 10.58 23.99", "Si 6.44 7.59 24.05", "Si 0.39 10.09 24.35", "Si 5.32 10.05 24.41", "Si 1.53 1.36 24.41", "Si 6.40 1.35 24.49", "Ti 8.81 0.75 24.79", "Ti 0.43 3.86 24.82", "Ti 5.41 3.84 24.86", "Ti 3.97 0.90 24.90", "Si -0.68 6.32 25.16", "Si 4.17 6.09 25.24", "Si 2.88 3.36 25.26", "Si 7.90 3.09 25.51", "Si 2.64 8.74 25.71", "Si 6.67 5.96 25.95", "Si -0.98 10.53 26.36", "Ti 1.48 11.10 26.45", "Ti 5.06 8.14 26.45", "Si 0.33 1.95 26.47", "Si 3.91 10.54 26.50", "Ti 0.28 8.21 26.51", "Ti -3.42 11.13 26.52", "Si 1.04 5.55 26.68"]}, "run_times": ["search for the boundary's low forms, on the learned potential NEP89 (in LAMMPS) and the learned potential PET-MAD, 4 runs: 1,094 to 1,506 s each on 16 vCPUs (AMD EPYC, Intel Xeon).", "r²SCAN relaxation of the bulk, in our DFT code (6 atoms): 95 s on 16 vCPUs (AMD EPYC).", "r²SCAN relaxation of one form of the boundary, with single points of it and of the perfect crystal, in our DFT code, 4 runs (216 to 222 atoms): 471 to 614 s each on 32 vCPUs (AMD EPYC).", "r²SCAN relaxation of one form of the boundary, with single points of it and of the perfect crystal, in our DFT code, 3 runs (108 atoms): 363 to 419 s each on 16 vCPUs (AMD EPYC).", "r²SCAN single points of the bicrystal and the perfect crystal, in our DFT code, 3 runs (108 to 216 atoms): 427 to 1,181 s each on 32 vCPUs (AMD EPYC).", "search for the weakest cut, on the learned potential PET-MAD (216 atoms): 366 s on 16 vCPUs (AMD EPYC).", "r²SCAN relaxation and single point of the cleaved cell, in our DFT code, 2 runs (216 atoms): 1,604 to 2,053 s each on 32 vCPUs (AMD EPYC, Intel Xeon).", "PBEsol relaxation of the bulk, in our DFT code (6 atoms): 78 s on 16 vCPUs (AMD EPYC).", "PBEsol single points of the bicrystal and the perfect crystal, in our DFT code (216 atoms): 605 s on 32 vCPUs (AMD EPYC).", "PBEsol single point of the cleaved cell, in our DFT code (216 atoms): 1,113 s on 32 vCPUs (Intel Xeon).", "RPBE relaxation of the bulk, in our DFT code (6 atoms): 65 s on 16 vCPUs (AMD EPYC).", "RPBE single points of the bicrystal and the perfect crystal, in our DFT code (216 atoms): 558 s on 32 vCPUs (AMD EPYC).", "RPBE single point of the cleaved cell, in our DFT code (216 atoms): 1,229 s on 32 vCPUs (Intel Xeon)."]}